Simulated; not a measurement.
{"formula": "LiLaZn2Ge2", "space_group": "P-3m1", "property": "plasma frequency and Fermi velocity", "method": {"name": "r²SCAN", "program": "The DFT code and BoltzTraP2 26.3.1", "known_error": "In our tests on 28 metals, its plasma frequencies missed the measured ones by 13% in the median and were mostly too high, most of all in the magnets Fe and FeSn, at 1.7 and 2.6 times the measured."}, "notes": ["BoltzTraP2 interpolated the bands from 1510 irreducible k-points. The sums over the Fermi surface are at 300 K, without spin–orbit coupling. The plasma frequency is Drude's, unscreened. All electrons are taken to have one mean free path λ, which isn't calculated. Correlations that make electrons heavier are left out."], "structure": {"cell": {"a": 4.282, "c": 7.187}, "sites": [["Li", "1a", 0, 0, 0], ["La", "1b", 0, 0, 0.5], ["Zn", "2d", "1/3", "2/3", 0.1622], ["Ge", "2d", "1/3", "2/3", 0.7666]], "relaxed_in": "r²SCAN", "starting_structure": "a guess, made by putting other elements into another crystal's structure, and relaxing or resizing it with learned potentials"}, "values": {"plasma_frequency_eV": 2.48, "rms_fermi_velocity_1e5_m_per_s": 6.81, "resistivity_times_mean_free_path_1e-16_ohm_m2": 56.5, "lowest_plasma_frequency_eV": 2.15, "highest_plasma_frequency_eV": 3.03, "resistivity_times_mean_free_path_along_best_axis_1e-16_ohm_m2": 39.1, "resistivity_times_mean_free_path_along_worst_axis_1e-16_ohm_m2": 72.8}, "ground_state": {"method": "r²SCAN", "program": "dft", "energy_above_hull_meV_per_atom": 0, "magnetic_order": "none"}, "notes_on_the_results": {"notes": ["The plasma frequency is 2.15 eV in the ab plane and 3.03 along c, with a root mean square of 2.48. On their own k-mesh, these sums have 0.096 states per eV and atom at the Fermi level.", "The resistivity times λ is 72.8 × 10⁻¹⁶ Ω m² in the ab plane and 39.1 along c, with a harmonic mean of 56.5."]}, "run_times": {"this_property": ["r²SCAN single point with band energies, 2 runs (6 atoms, 450 k-points): 19 s (bands at 211 k-points) and 20 s (bands at 94 k-points) on 4 vCPUs (Intel Xeon).", "r²SCAN single point with band energies, 5 runs (6 atoms, 450 k-points): from 6 s to 20 s (both of those: bands at 320 k-points) on 16 vCPUs, summing to 67 s.", "BoltzTraP2, band interpolation and Boltzmann transport, 4 runs (6 atoms, 4 bands): from 4 s (94 irreducible k-points) to 16 s (1,510 irreducible k-points) on 4 vCPUs (AMD EPYC), summing to 36 s.", "Together these used 23 vCPU-minutes."]}}